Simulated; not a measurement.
{"material": "Fm-3m Pt(110) on Fd-3m La₂Zr₂O₇(110)", "family": "metals on semiconductors and insulators", "design": {"substrate": "La2Zr2O7", "film": "Pt", "fit": 1}, "method": "One abrupt interface between two stoichiometric slabs in vacuum, at 0 K, with the film strained to the substrate. Indices are on the axes of each space group's standard setting. Each crystal was relaxed beforehand in r²SCAN+rVV10 in VASP. The learned potential PET-MAD ranked its faces and endings, and with D3 chose the arrangement, and but for magnetic metals and some other magnets set the film's thinning and inner displacements and each slab's far face, which DFT holds as they are. r²SCAN+rVV10 in our DFT code (PAW, 480 eV, dipole correction) relaxed up to 6 Å on each side of the interface, and the same atoms of each slab alone, for up to three pairs of endings. The values are those of the pair with the highest work of separation less the cost of its two cuts, which is the potential's less what the bare slabs gain in DFT. Band edges are those of the unstrained bulk crystals in HSE06, plus any spin–orbit shift from r²SCAN in VASP, lined up by the atoms' potentials in each slab's middle, and followed to the interface along any field there.", "check_against_measurements": {"summary": "The barriers were compared with published measurements on 249 pairs, whatever face was measured and with a pair's two barriers related by its measured gap, and were 0.45 eV off for electrons and 0.53 for holes (root mean square), with the largest misses on wide gaps. Their differences between two substrates under one metal beat predicting none, though for electrons only narrowly without the gaps of over 5 eV, but those between two metals on one substrate didn't: they were 0.44 eV off against 0.38, though 70% of those measured at 0.2 eV or more had the right sign. The works were compared with those of 62 pairs, mostly from liquid drops on ceramics or glass and then raised by 28% (the median by which the solid metals' calculated surface energies exceed their liquids' measured surface tensions), and were 0.76 J/m² too high on average, most of all on nitrides, SiC and diamond, and their differences were worse than predicting none (1.04 against 0.54 J/m²). The dipole is unchecked. Where two metals' barriers were calculated to differ by 0.65 eV or more, the measured difference was typically a third of that, so a ranking of metals is the calculation's, and may not hold in real contacts. The 25 electron barriers that were calculated at 0.6 eV or less, with 1.5 eV or more for holes, were 0.5 eV too low on average. About a fifth of the library was added after this comparison: most of its magnets, ordered alloys and semimetals, every crystal of over 24 atoms, and those with Pr, Nd or a noble gas. Eleven electron barriers with those metals, seven of them Cr's, were then 0.77 eV off, or 0.43 without Cr on BN, which was 2.2 eV too low. Three more were stopped unfinished.", "properties": {"electron barrier": {"bar": "missed, with an error in a change of substrate of 0.63 eV, against a bar of 0.40 and 1.31 for predicting no change", "least_change_taken_as_resolved": "0.65 eV"}, "hole barrier": {"bar": "missed, with an error in a change of substrate of 0.80 eV, against a bar of 0.40 and 1.71 for predicting no change", "least_change_taken_as_resolved": "0.8 eV"}}, "failed": {"a barrier's change between two metals on one substrate": "an error of 0.44 eV, against a bar of 0.40 and 0.38 for predicting no change", "work of separation": "an error in a change of 1.04 J/m², against a bar of 0.45 and 0.54 for predicting no change"}}, "known_limit": "Against measurements of liquid metals on crystals with a gap, this method's works of separation did worse than predicting no change. They are those of ideal, clean faces, and can be many times the measured ones, above all on diamond, SiC and nitrides. Our DFT code often warns that a k-mesh, which is shifted off Γ, lacks the crystal's symmetry. For 107 bulk crystals with that warning, the HSE06 gaps were within 0.1 eV of VASP's. Its effect on the slabs is untested.", "warnings": ["Nothing tests how far the two crystals would react in time, or whether this interface could be grown. Other faces, endings or oxygen contents can give very different values."], "caution": "Some of these results are doubtful; see the notes after them.", "substrate": {"formula": "La2Zr2O7", "space_group": "Fd-3m", "lattice_lengths_A": [10.784, 10.784, 10.784], "face": "(110)", "cells_in_the_ending": 1, "outer_planes_before_relaxing": "O₂, LaZr at 0.3 Å, O₂ at 0.7 Å, La₂Zr₂O₆ at 2.2 Å (the cut goes through a plane of O₄, and leaves it partly filled, with O₂)", "on_the_relaxed_bare_face": "each element's outermost atom lies at a depth of 0.0 Å for O, 0.2 Å for La and 0.3 Å for Zr", "hse06_gap_eV": 5.55, "r2scan_rvv10_gap_without_spin_orbit_coupling_eV": 4.49, "spin_orbit_coupling_included": true, "bare_ionisation_energy_eV": 6.65, "bare_electron_affinity_eV": 1.1}, "film": {"formula": "Pt", "space_group": "Fm-3m", "lattice_lengths_A": [3.935, 3.935, 3.935], "face": "(110)", "cells_in_the_ending": 1, "outer_planes_before_relaxing": "Pt, Pt at 1.4 Å, Pt at 2.8 Å", "note": "The lattice lengths are the unstrained crystal's, and the bare levels the strained film's.", "bare_work_function_eV": 5.53}, "fit": "8 cells of Pt(110) on 1 of La₂Zr₂O₇(110), with [001] along [1-10], in 82.2 Å² and 182 atoms; the film is strained by −3.1% and −3.1% in the plane and +6.0% along its normal", "values": {"electron_barrier_eV": 2.43, "hole_barrier_eV": 3.12, "work_of_separation_J_per_m2": 1.29, "shortest_distance_across_A": 2.03, "interface_dipole_eV": 2.0}, "standard_errors": {}, "definitions": {"electron_barrier_eV": "The substrate's conduction edge less the Fermi level.", "hole_barrier_eV": "The Fermi level less the substrate's valence edge.", "work_of_separation_J_per_m2": "The energy to part the interface into two relaxed slabs, with the film still strained.", "shortest_distance_across_A": "The shortest distance between an atom of the substrate and one of the film.", "interface_dipole_eV": "How far joining raises the film's levels against the substrate's, from where a common vacuum level puts them."}, "search": ["the learned potential PET-MAD, with D3's dispersion, relaxed 32 placings, and has a work of separation of 1.32 J/m² for this one", "La₂Zr₂O₇ ends, before relaxing and in one cell of its face, in O₂, LaZr at 0.3 Å, O₂ at 0.7 Å, La₂Zr₂O₆ at 2.2 Å (the cut goes through a plane of O₄, and leaves it partly filled, with O₂)"], "other_endings": [], "bonding": "shortest distance across 2.03 Å (Pt–O, the film's atom first); contacts within 1.17 times their covalent radii and 0.7 Å of both atoms' shortest: Pt–O 4.9 per nm² at 2.03–2.14 Å, Pt–Zr 1.2 per nm² at 3.28 Å, Pt–La 3.6 per nm² at 3.33–3.92 Å", "structure": {"cell_A": [[7.625, 0.0, 0.0], [0.0, 10.784, 0.0], [0.0, 0.0, 46.08]], "symbols": "O O La Zr O O La La Zr Zr O O O O O O O O O O La La Zr Zr O O O O La La Zr Zr O O O O O O O O O O La La Zr Zr O O O O La La Zr Zr O O O O O O O O O O La La Zr Zr O O O O La La Zr Zr O O O O O O O O O O La La Zr Zr O O O O La La Zr Zr O O O O O O O O La Zr O O Pt Pt Pt Pt Pt Pt Pt Pt Pt Pt Pt Pt Pt Pt Pt Pt Pt Pt Pt Pt Pt Pt Pt Pt Pt Pt Pt Pt Pt Pt Pt Pt Pt Pt Pt Pt Pt Pt Pt Pt Pt Pt Pt Pt Pt Pt Pt Pt Pt Pt Pt Pt Pt Pt Pt Pt Pt Pt Pt Pt Pt Pt Pt Pt Pt Pt Pt Pt Pt Pt Pt Pt", "substrate_atoms": 110, "positions_from_the_learned_potential_A": [[5.93, 8.13, 6.73], [1.7, 8.14, 6.72], [3.81, 9.62, 6.95], [7.62, 9.26, 7.05], [1.49, 0.01, 7.27], [6.13, 0.01, 7.27], [1.93, 6.74, 8.73], [5.7, 6.74, 8.72], [1.81, 1.2, 8.89], [5.82, 1.2, 8.89], [3.81, 8.34, 8.76], [0.0, 5.55, 8.87], [0.0, 2.13, 8.82], [3.81, 0.68, 8.59], [0.0, 8.57, 8.88], [3.81, 5.23, 8.8], [1.6, 10.75, 10.41], [2.25, 2.71, 10.27], [5.37, 2.71, 10.26], [6.03, 10.75, 10.41], [7.62, 4.05, 10.57], [3.81, 9.31, 10.8], [7.62, 9.36, 10.79], [3.81, 4.12, 10.57], [6.03, 8.11, 11.05], [5.38, 5.39, 11.08], [2.24, 5.39, 11.08], [1.6, 8.11, 11.05], [5.72, 1.35, 12.61], [1.91, 1.35, 12.61], [5.72, 6.74, 12.61], [1.91, 6.74, 12.61], [0.0, 2.7, 12.61], [3.81, 0.0, 12.61], [3.81, 7.63, 12.61], [0.0, 5.85, 12.61], [3.81, 3.16, 12.61], [0.0, 10.32, 12.61], [5.39, 5.39, 14.19], [6.05, 8.09, 14.19], [1.58, 8.09, 14.19], [2.23, 5.39, 14.19], [3.81, 9.44, 14.52], [0.0, 4.04, 14.52], [3.81, 4.04, 14.52], [0.0, 9.44, 14.52], [2.23, 2.7, 14.84], [1.58, 0.0, 14.84], [6.05, 0.0, 14.84], [5.39, 2.7, 14.84], [1.91, 6.74, 16.42], [5.72, 6.74, 16.42], [1.91, 1.35, 16.42], [5.72, 1.35, 16.42], [3.81, 8.09, 16.42], [0.0, 5.39, 16.42], [0.0, 2.23, 16.42], [3.81, 0.46, 16.42], [0.0, 8.55, 16.42], [3.81, 4.93, 16.42], [1.58, 0.0, 18.0], [2.23, 2.7, 18.0], [5.39, 2.7, 18.0], [6.05, 0.0, 18.0], [0.0, 4.04, 18.33], [3.81, 9.44, 18.33], [0.0, 9.44, 18.33], [3.81, 4.04, 18.33], [6.05, 8.09, 18.66], [5.39, 5.39, 18.66], [2.23, 5.39, 18.66], [1.58, 8.09, 18.66], [5.72, 1.35, 20.24], [1.91, 1.35, 20.24], [5.72, 6.74, 20.24], [1.91, 6.74, 20.24], [0.0, 2.7, 20.24], [3.81, 0.0, 20.24], [3.81, 7.63, 20.24], [0.0, 5.85, 20.24], [3.81, 3.16, 20.24], [0.0, 10.32, 20.24], [5.38, 5.38, 21.76], [6.05, 8.11, 21.79], [1.58, 8.11, 21.78], [2.25, 5.38, 21.76], [3.81, 9.31, 22.06], [7.62, 4.06, 22.24], [3.81, 4.1, 22.23], [7.62, 9.37, 22.14], [2.24, 2.72, 22.56], [1.6, 0.01, 22.49], [6.02, 0.0, 22.49], [5.39, 2.72, 22.56], [1.96, 6.62, 24.1], [5.67, 6.62, 24.1], [1.83, 1.3, 23.98], [5.79, 1.29, 23.98], [3.81, 8.17, 23.97], [0.0, 5.5, 23.93], [7.62, 2.17, 24.03], [3.81, 0.71, 24.21], [7.62, 8.68, 24.04], [3.82, 5.12, 24.01], [1.49, 0.05, 25.62], [6.14, 0.05, 25.62], [3.81, 9.62, 25.84], [7.62, 9.3, 25.98], [5.87, 8.13, 25.93], [1.75, 8.13, 25.92], [1.91, 8.24, 39.36], [3.81, 9.59, 38.04], [1.91, 0.15, 36.51], [3.81, 9.59, 35.02], [1.91, 8.24, 33.56], [3.81, 9.6, 32.07], [1.92, 8.22, 30.58], [3.81, 9.61, 29.12], [1.89, 8.19, 27.93], [5.72, 8.24, 39.36], [0.0, 9.59, 38.04], [5.72, 0.15, 36.51], [7.62, 9.59, 35.02], [5.72, 8.24, 33.56], [7.62, 9.6, 32.07], [5.7, 8.22, 30.58], [7.62, 9.6, 29.21], [5.74, 8.19, 27.93], [1.91, 0.15, 39.36], [3.81, 1.5, 38.04], [1.91, 2.85, 36.51], [3.81, 1.5, 35.02], [1.91, 0.15, 33.56], [3.81, 1.49, 32.07], [1.92, 0.19, 30.51], [3.81, 1.54, 29.02], [1.82, 0.18, 27.71], [5.72, 0.15, 39.36], [0.0, 1.5, 38.04], [5.72, 2.85, 36.51], [7.62, 1.5, 35.02], [5.72, 0.15, 33.56], [7.62, 1.49, 32.07], [5.7, 0.19, 30.51], [7.62, 1.59, 29.12], [5.8, 0.18, 27.71], [1.91, 2.85, 39.36], [3.81, 4.19, 38.04], [1.91, 5.55, 36.51], [3.81, 4.2, 35.02], [1.91, 2.85, 33.56], [3.81, 4.19, 32.09], [1.92, 2.87, 30.61], [3.81, 4.16, 29.04], [1.9, 2.84, 27.67], [5.72, 2.85, 39.36], [0.0, 4.19, 38.04], [5.72, 5.55, 36.51], [7.62, 4.2, 35.02], [5.72, 2.85, 33.56], [7.62, 4.19, 32.1], [5.7, 2.87, 30.62], [7.62, 4.18, 29.05], [5.73, 2.84, 27.67], [1.91, 5.54, 39.36], [3.81, 6.89, 38.04], [1.91, 8.24, 36.51], [3.81, 6.89, 35.02], [1.91, 5.55, 33.56], [3.81, 6.9, 32.1], [1.91, 5.52, 30.64], [3.81, 6.8, 29.13], [1.91, 5.49, 27.73], [5.72, 5.54, 39.36], [0.0, 6.89, 38.04], [5.72, 8.24, 36.51], [7.62, 6.89, 35.02], [5.72, 5.55, 33.56], [7.62, 6.91, 32.1], [5.71, 5.52, 30.64], [7.62, 6.78, 29.16], [5.71, 5.49, 27.73]], "relaxed_positions_A": [[5.93, 8.13, 6.73], [1.7, 8.14, 6.72], [3.81, 9.62, 6.95], [7.62, 9.26, 7.05], [1.49, 0.01, 7.27], [6.13, 0.01, 7.27], [1.93, 6.74, 8.73], [5.7, 6.74, 8.72], [1.81, 1.2, 8.89], [5.82, 1.2, 8.89], [3.81, 8.34, 8.76], [0.0, 5.55, 8.87], [0.0, 2.13, 8.82], [3.81, 0.68, 8.59], [0.0, 8.57, 8.88], [3.81, 5.23, 8.8], [1.6, 10.75, 10.41], [2.25, 2.71, 10.27], [5.37, 2.71, 10.26], [6.03, 10.75, 10.41], [7.62, 4.05, 10.57], [3.81, 9.31, 10.8], [7.62, 9.36, 10.79], [3.81, 4.12, 10.57], [6.03, 8.11, 11.05], [5.38, 5.39, 11.08], [2.24, 5.39, 11.08], [1.6, 8.11, 11.05], [5.72, 1.35, 12.61], [1.91, 1.35, 12.61], [5.72, 6.74, 12.61], [1.91, 6.74, 12.61], [0.0, 2.7, 12.61], [3.81, 0.0, 12.61], [3.81, 7.63, 12.61], [0.0, 5.85, 12.61], [3.81, 3.16, 12.61], [0.0, 10.32, 12.61], [5.39, 5.39, 14.19], [6.05, 8.09, 14.19], [1.58, 8.09, 14.19], [2.23, 5.39, 14.19], [3.81, 9.44, 14.52], [0.0, 4.04, 14.52], [3.81, 4.04, 14.52], [0.0, 9.44, 14.52], [2.23, 2.7, 14.84], [1.58, 0.0, 14.84], [6.05, 0.0, 14.84], [5.39, 2.7, 14.84], [1.91, 6.74, 16.42], [5.72, 6.74, 16.42], [1.91, 1.35, 16.42], [5.72, 1.35, 16.42], [3.81, 8.09, 16.42], [0.0, 5.39, 16.42], [0.0, 2.23, 16.42], [3.81, 0.46, 16.42], [0.0, 8.55, 16.42], [3.81, 4.93, 16.42], [1.58, 0.0, 18.0], [2.23, 2.7, 18.0], [5.39, 2.7, 18.0], [6.05, 0.0, 18.0], [0.0, 4.04, 18.33], [3.81, 9.44, 18.33], [0.0, 9.44, 18.33], [3.81, 4.04, 18.33], [6.05, 8.09, 18.66], [5.39, 5.39, 18.66], [2.23, 5.39, 18.66], [1.58, 8.09, 18.66], [5.72, 1.35, 20.24], [1.91, 1.35, 20.24], [5.72, 6.74, 20.24], [1.91, 6.74, 20.24], [0.0, 2.7, 20.24], [3.81, 0.0, 20.24], [3.81, 7.63, 20.24], [0.0, 5.85, 20.24], [3.81, 3.16, 20.24], [0.0, 10.32, 20.24], [5.39, 5.38, 21.78], [6.05, 8.09, 21.81], [1.58, 8.09, 21.81], [2.24, 5.38, 21.78], [3.81, 9.32, 22.07], [7.63, 4.06, 22.24], [3.81, 4.11, 22.23], [7.63, 9.36, 22.12], [2.24, 2.71, 22.56], [1.61, -0.01, 22.48], [6.01, -0.01, 22.48], [5.38, 2.71, 22.56], [1.96, 6.63, 24.09], [5.67, 6.63, 24.09], [1.83, 1.28, 23.95], [5.79, 1.28, 23.95], [3.81, 8.18, 24.0], [-0.0, 5.51, 23.94], [7.63, 2.14, 24.03], [3.81, 0.69, 24.21], [7.62, 8.72, 24.05], [3.81, 5.12, 24.02], [1.49, 0.07, 25.65], [6.14, 0.07, 25.65], [3.81, 9.62, 25.83], [7.62, 9.33, 25.97], [5.88, 8.14, 25.96], [1.74, 8.14, 25.96], [1.91, 8.26, 39.41], [3.81, 9.6, 38.08], [1.9, 0.17, 36.56], [3.81, 9.61, 35.07], [1.91, 8.26, 33.61], [3.81, 9.62, 32.12], [1.92, 8.25, 30.65], [3.81, 9.63, 29.17], [1.89, 8.2, 27.98], [5.72, 8.26, 39.41], [0.0, 9.6, 38.08], [5.72, 0.17, 36.56], [7.62, 9.61, 35.07], [5.72, 8.26, 33.61], [7.62, 9.62, 32.12], [5.71, 8.25, 30.65], [7.62, 9.62, 29.24], [5.74, 8.2, 27.98], [1.91, 0.17, 39.41], [3.81, 1.52, 38.08], [1.9, 2.87, 36.56], [3.81, 1.52, 35.07], [1.91, 0.17, 33.61], [3.81, 1.5, 32.12], [1.92, 0.2, 30.56], [3.81, 1.55, 29.08], [1.84, 0.21, 27.75], [5.72, 0.17, 39.41], [0.0, 1.52, 38.08], [5.72, 2.87, 36.56], [7.62, 1.52, 35.07], [5.72, 0.17, 33.61], [7.62, 1.5, 32.12], [5.71, 0.2, 30.56], [7.62, 1.59, 29.19], [5.78, 0.21, 27.75], [1.91, 2.86, 39.41], [3.81, 4.21, 38.08], [1.9, 5.56, 36.56], [3.81, 4.22, 35.07], [1.91, 2.87, 33.61], [3.81, 4.21, 32.17], [1.92, 2.88, 30.71], [3.81, 4.18, 29.18], [1.9, 2.86, 27.8], [5.72, 2.86, 39.41], [0.0, 4.21, 38.08], [5.72, 5.56, 36.56], [7.62, 4.22, 35.07], [5.72, 2.87, 33.61], [7.62, 4.21, 32.17], [5.7, 2.88, 30.71], [7.62, 4.19, 29.19], [5.73, 2.86, 27.8], [1.91, 5.56, 39.41], [3.81, 6.91, 38.08], [1.9, 8.26, 36.56], [3.81, 6.91, 35.07], [1.91, 5.56, 33.61], [3.81, 6.93, 32.16], [1.91, 5.54, 30.73], [3.81, 6.82, 29.2], [1.91, 5.5, 27.85], [5.72, 5.56, 39.41], [0.0, 6.91, 38.08], [5.72, 8.26, 36.56], [7.62, 6.91, 35.07], [5.72, 5.56, 33.61], [7.62, 6.93, 32.15], [5.71, 5.54, 30.73], [7.62, 6.81, 29.24], [5.72, 5.5, 27.85]], "largest_force_eV_per_A": 0.086}, "notes_on_the_results": {"warnings": ["La₂Zr₂O₇'s bare levels, and so the dipole, are those of its partly filled plane, and may be far from a real surface's. So may the line-up, where the crystals hardly bond."]}, "run_times": ["structure search with the learned potential PET-MAD and D3 (182 atoms): 363 s on 16 vCPUs (AMD EPYC).", "r²SCAN+rVV10 potentials and edges of a bulk crystal in our DFT code (22 atoms): 9 s on 16 vCPUs (AMD EPYC).", "HSE06 band edges of a bulk crystal in our DFT code (22 atoms): 13 s on 60 vCPUs (AMD EPYC).", "r²SCAN+rVV10 relaxation of a slab in our DFT code, 3 runs (72 to 182 atoms): 56 to 1,133 s each on 16 vCPUs (AMD EPYC).", "r²SCAN+rVV10 single point of a slab in our DFT code (182 atoms): 243 s on 60 vCPUs (AMD EPYC).", "r²SCAN+rVV10 single point of a slab in our DFT code, 2 runs (72 to 110 atoms): 54 to 118 s each on 16 vCPUs (AMD EPYC)."]}